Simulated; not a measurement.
{"subject": "Diffusion of Sn along the coincidence interface of Ir(111) with Ti-terminated TiN(111)", "series": ["Solutes and the host's own atoms diffusing along the coincidence interface of Ir(111) with Ti-terminated TiN(111), in which the moving element changes", "Diffusion of Sn along interfaces of Ir (fcc), in which the liner or cap changes"], "method": "Plane-wave PAW r²SCAN, at a cutoff of 570 eV, with no spin–orbit coupling, zero-point energy, tunnelling or entropy. The periodic cell has 187 sites and one defect, 10.9 Å from its images. Its size is fixed, as are the atoms at its second interface, 13.4 Å away through the Ir and 9.4 Å on the other side. The perfect crystal's cell has 108 sites, and meshes that are about as dense. A learned potential proposed the defect's forms and the hops between them, some of several atoms at once, from 4.5 Å into the Ir, where heights are negative, to 1.0 Å beyond the interface. The guest wasn't tried on the sites of the TiN or inside that, where it may lie lower. An optimiser of ours then relaxed on r²SCAN's forces the forms that might be lowest, and the forms and saddles of the lowest routes, aiming at 0.03 eV/Å, on 4 k-points and with a Gaussian smearing of 0.25 eV. Those runs had no spin. It passed by those of the host's hops that the potential, corrected by the case's DFT results, put about 0.3 eV or more under their route's top. For some lesser hop it found only a path that stays under the route's top, and no saddle. Hops in which atoms pass from site to site in a ring round the cell were left out. Each relaxed hop was traced from end to end, in steps that move no atom by more than about 1 Å, so a short one may have no points but its ends and its top. No frequencies were calculated. Each energy is a single point on 25 k-points, with a search for lower electronic states, extrapolated from a smearing of 0.15 eV. There the program solves a few k-points and interpolates to the rest, and the search's trials take a coarser mesh. The other methods are such single points on r²SCAN's deciding structures, on 25 k-points, scaled to their own volume of Ir: PBEsol (480 eV, lengths × 0.9959) and RPBE (480 eV, lengths × 1.011). Lengths, charges and moments are r²SCAN's. A route is a chain of hops that carries Sn on without end, at least partly along the named direction, and its migration barrier is its highest point over that defect's lowest form. A guest and its vacancy or extra atom travel together, within about half the cell's width, so routes on which they part are left out. Each activation energy counts from the lowest state in its own cell, so where the interface binds the mover it can have a higher one than the crystal and still carry more. An activation energy adds the cost of forming that defect from the lowest state of Sn in the same cell, with the host's atoms taken from or given to the perfect crystal.", "known_errors": "In random cases without a gap, a second search, twice as hard and on another potential, changed the easiest direction's value by 0.03 eV on average (2% of the mean value), and by over 0.1 eV in 4 of 32, and the other direction's by 0.02 eV on average (1% of the mean value), and by over 0.1 eV in 3 of 32. In tests, mostly of metals' grain boundaries, a new search in a cell of about twice the area changed the easiest direction's value by 0.15 eV on average (8% of the mean value), and by over 0.1 eV in 7 of 12, and the other direction's by 0.13 eV on average (6% of the mean value), and by over 0.1 eV in 3 of 11. One ordered boundary or interface at 0 K isn't a real one, which is more disordered and has many routes.", "lab_check": "This sort missed its lab check, of activation energies along wires' interfaces. Differences between liners or caps were off by 0.39 eV, or 128% of their measured size. Real liners and caps are often amorphous, and ours are crystals.", "clean_interface": {"method": "r²SCAN", "surface_cells_of_wire_and_partner": [16, 13], "angle_between_their_shortest_lattice_vectors_deg": 13.9, "wire_strain_percent": 0, "partner_principal_strains_percent": [0.8, 0.8], "wire_thickness_A": 13.4, "partner_thickness_A": 9.4, "wire_atoms_in_a_full_layer": 16, "wire_atoms_added_at_the_interface": 0, "wires_outer_layers": [{"atoms": 16, "spacing_from_the_partners_first_layer_A": 2.2}], "pairs_across_the_interface": {"Ir-N": {"shortest_A": 3.36}, "Ir-Ti": {"shortest_A": 2.41, "within_3.61_A": {"pairs_per_nm2": 46.9, "mean_A": 2.88}}}, "work_of_separation_J_m2": 5.85, "work_of_parting_one_layer_within_the_wire_J_m2": 3.65, "found_by": "learned potentials' searches over translations and the number of the wire's atoms, with the lowest forms relaxed in r²SCAN. The orientation and termination were chosen, and the interface was kept sharp."}, "doubts": ["Some of these results are doubtful; see the notes after them."], "in_the_perfect_crystal": [{"defect": "Sn on a site", "searched": {"PET-MAD": {"starts": 5, "forms": 1}, "r²SCAN": {"forms": 1}}, "forms": [{"form": "A", "Sn": {"neighbours_A": {"Ir": [2.76, 2.76, 2.76, 2.76, 2.76, 2.76, 2.76, 2.76, 2.76, 2.76, 2.76, 2.76]}, "next_atom_beyond_those_A": 3.84, "Voronoi_volume_A3": 14.9, "from_the_nearest_Ir_site_A": 0.0, "Bader_charge_e": 1.2}, "over_the_lowest_form_eV": {"r²SCAN": 0.0}}], "lowest_form_over_the_lowest_state_of_Sn_here_eV": {"r²SCAN": 0.0, "PBEsol": 0.0, "RPBE": 0.0}}, {"defect": "Sn in place of Ir, with one Ir vacancy", "searched": {"PET-MAD": {"starts": 20, "forms": 4, "paths": 8}, "r²SCAN": {"forms": 2, "paths": 2}}, "forms": [{"form": "A", "Sn": {"neighbours_A": {"Ir": [2.68, 2.68, 2.68, 2.68, 2.76, 2.76, 2.85, 2.85, 2.85, 2.85, 2.92]}, "next_atom_beyond_those_A": 3.67, "Voronoi_volume_A3": 16.5, "from_the_nearest_Ir_site_A": 0.2, "Bader_charge_e": 1.15}, "emptiest_Ir_site_before_it_was_emptied": {"neighbours_A": {"Ir": [2.72, 2.72, 2.72, 2.72, 2.72, 2.72, 2.72, 2.72, 2.72, 2.72, 2.72, 2.72]}, "next_atom_beyond_those_A": 3.84, "Voronoi_volume_A3": 14.2}, "nearest_atom_to_that_site_now_A": 2.52, "Sn_to_that_A": 2.52, "over_the_lowest_form_eV": {"r²SCAN": 0.0}}, {"form": "B", "Sn": {"neighbours_A": {"Ir": [2.75, 2.76, 2.76, 2.76, 2.76, 2.77, 2.77, 2.77, 2.77, 2.77, 2.78, 2.78]}, "next_atom_beyond_those_A": 3.83, "Voronoi_volume_A3": 15.0, "from_the_nearest_Ir_site_A": 0.01, "Bader_charge_e": 1.18}, "emptiest_Ir_site_before_it_was_emptied": {"neighbours_A": {"Ir": [2.72, 2.72, 2.72, 2.72, 2.72, 2.72, 2.72, 2.72, 2.72, 2.72, 2.72, 2.72]}, "next_atom_beyond_those_A": 3.84, "Voronoi_volume_A3": 14.2}, "nearest_atom_to_that_site_now_A": 2.64, "Sn_to_that_A": 4.7, "over_the_lowest_form_eV": {"r²SCAN": 0.46}}], "lowest_form_over_the_lowest_state_of_Sn_here_eV": {"r²SCAN": 1.21, "PBEsol": 1.41, "RPBE": 1.12}, "main_hops": [{"hop": 1, "between_forms": ["A", "A"], "atoms_that_move_A": [["Sn", 2.32]], "Sn_at_the_top": {"neighbours_A": {"Ir": [2.5, 2.51, 2.51, 2.51]}, "next_atom_beyond_those_A": 3.02, "Voronoi_volume_A3": 18.4, "Bader_charge_e": 1.15}, "top_over_its_two_ends_eV": {"r²SCAN": [0.81, 0.81]}, "top_over_the_lowest_form_eV": {"r²SCAN": 0.81}}, {"hop": 2, "between_forms": ["A", "B"], "atoms_that_move_A": [["Ir", 2.61]], "Ir_at_the_top": {"neighbours_A": {"Ir": [2.48, 2.49, 2.49, 2.5, 2.87, 2.91, 2.94, 2.95]}, "next_atom_beyond_those_A": 3.42, "Voronoi_volume_A3": 17.7, "Bader_charge_e": 0.06}, "top_over_its_two_ends_eV": {"r²SCAN": [2.67, 2.21]}, "top_over_the_lowest_form_eV": {"r²SCAN": 2.67}}], "lowest_route_in_any_direction": {"hops_in_a_repeat": 7, "repeat_A": 2.72, "highest_hop": 2, "migration_barrier_eV": {"r²SCAN": 2.67, "PBEsol": 2.8, "RPBE": 2.5}}}, {"defect": "Sn as an interstitial, or on a site beside an interstitial Ir atom", "not_calculated": "The learned potential put this defect's forms, and any routes that it found, over 1 eV above another's."}], "at_the_interface": [{"defect": "Sn on a site", "searched": {"PET-MAD": {"starts": 28, "forms": 12}, "r²SCAN": {"forms": 3}}, "forms": [{"form": "A", "Sn": {"height_A": -3.25, "neighbours_A": {"Ir": [2.74, 2.75, 2.76, 2.76, 2.8, 2.8, 2.8, 2.81, 2.83, 2.84, 2.85, 2.86]}, "next_atom_beyond_those_A": 3.77, "Voronoi_volume_A3": 15.5, "from_the_nearest_Ir_site_A": 0.1, "Bader_charge_e": 1.09}, "over_the_lowest_form_eV": {"r²SCAN": 0.0}}, {"form": "B", "Sn": {"height_A": -3.25, "neighbours_A": {"Ir": [2.74, 2.75, 2.76, 2.77, 2.77, 2.78, 2.8, 2.82, 2.83, 2.83, 2.83, 2.85]}, "next_atom_beyond_those_A": 3.72, "Voronoi_volume_A3": 15.4, "from_the_nearest_Ir_site_A": 0.1, "Bader_charge_e": 1.1}, "over_the_lowest_form_eV": {"r²SCAN": 0.03}}, {"form": "C", "Sn": {"height_A": -3.27, "neighbours_A": {"Ir": [2.74, 2.75, 2.75, 2.76, 2.76, 2.78, 2.79, 2.8, 2.82, 2.83, 2.83, 2.84]}, "next_atom_beyond_those_A": 3.77, "Voronoi_volume_A3": 15.3, "from_the_nearest_Ir_site_A": 0.09, "Bader_charge_e": 1.12}, "over_the_lowest_form_eV": {"r²SCAN": 0.05}}], "lowest_form_over_the_lowest_state_of_Sn_here_eV": {"r²SCAN": 0.0, "PBEsol": 0.0, "RPBE": 0.0}}, {"defect": "Sn in place of Ir, with one Ir vacancy", "searched": {"PET-MAD": {"starts": 292, "forms": 276, "paths": 850}, "r²SCAN": {"forms": 33, "paths": 25, "further_tops_looked_at": 21}}, "forms": [{"form": "A", "Sn": {"height_A": -3.09, "neighbours_A": {"Ir": [2.69, 2.7, 2.7, 2.73, 2.79, 2.8, 2.82, 2.86, 2.93, 2.95, 2.97]}, "next_atom_beyond_those_A": 3.63, "Voronoi_volume_A3": 17.0, "from_the_nearest_Ir_site_A": 0.33, "Bader_charge_e": 1.08}, "emptiest_Ir_site_before_it_was_emptied": {"height_A": -1.22, "neighbours_A": {"Ti": [2.41], "Ir": [2.67, 2.67, 2.67, 2.69, 2.69, 2.7, 2.72, 2.73, 2.74]}, "next_atom_beyond_those_A": 3.47, "Voronoi_volume_A3": 14.5}, "nearest_atom_to_that_site_now_A": 2.17, "Sn_to_that_A": 2.35, "over_the_lowest_form_eV": {"r²SCAN": 0.0}}, {"form": "B", "Sn": {"height_A": -3.27, "neighbours_A": {"Ir": [2.73, 2.74, 2.74, 2.74, 2.81, 2.81, 2.84, 2.84, 2.9, 2.91, 2.96]}, "next_atom_beyond_those_A": 3.61, "Voronoi_volume_A3": 17.2, "from_the_nearest_Ir_site_A": 0.21, "Bader_charge_e": 1.04}, "emptiest_Ir_site_before_it_was_emptied": {"height_A": -3.39, "neighbours_A": {"Ir": [2.67, 2.68, 2.69, 2.7, 2.71, 2.71, 2.72, 2.74, 2.74, 2.74, 2.78, 2.8]}, "next_atom_beyond_those_A": 3.8, "Voronoi_volume_A3": 14.3}, "nearest_atom_to_that_site_now_A": 2.49, "Sn_to_that_A": 2.5, "over_the_lowest_form_eV": {"r²SCAN": 0.06}}, {"form": "C", "Sn": {"height_A": -3.17, "neighbours_A": {"Ir": [2.68, 2.7, 2.7, 2.74, 2.75, 2.81, 2.83, 2.85, 2.87, 2.9, 2.93]}, "next_atom_beyond_those_A": 3.58, "Voronoi_volume_A3": 16.6, "from_the_nearest_Ir_site_A": 0.22, "Bader_charge_e": 1.09}, "emptiest_Ir_site_before_it_was_emptied": {"height_A": -1.22, "neighbours_A": {"Ti": [2.41], "Ir": [2.67, 2.67, 2.67, 2.69, 2.69, 2.7, 2.72, 2.73, 2.74]}, "next_atom_beyond_those_A": 3.47, "Voronoi_volume_A3": 14.5}, "nearest_atom_to_that_site_now_A": 2.18, "Sn_to_that_A": 2.52, "over_the_lowest_form_eV": {"r²SCAN": 0.11}}, {"form": "D", "Sn": {"height_A": -3.35, "neighbours_A": {"Ir": [2.65, 2.71, 2.76, 2.76, 2.76, 2.78, 2.79, 2.83, 2.83, 2.87, 2.89]}, "next_atom_beyond_those_A": 3.67, "Voronoi_volume_A3": 16.4, "from_the_nearest_Ir_site_A": 0.11, "Bader_charge_e": 1.08}, "emptiest_Ir_site_before_it_was_emptied": {"height_A": -3.42, "neighbours_A": {"Ir": [2.68, 2.68, 2.68, 2.69, 2.69, 2.69, 2.72, 2.72, 2.72, 2.74, 2.74, 2.74]}, "next_atom_beyond_those_A": 3.82, "Voronoi_volume_A3": 14.0}, "nearest_atom_to_that_site_now_A": 2.51, "Sn_to_that_A": 2.65, "over_the_lowest_form_eV": {"r²SCAN": 0.18}}, {"form": "E", "Sn": {"height_A": -3.43, "neighbours_A": {"Ir": [2.66, 2.67, 2.72, 2.74, 2.74, 2.75, 2.78, 2.79, 2.84, 2.85, 2.86]}, "next_atom_beyond_those_A": 3.69, "Voronoi_volume_A3": 16.1, "from_the_nearest_Ir_site_A": 0.15, "Bader_charge_e": 1.1}, "emptiest_Ir_site_before_it_was_emptied": {"height_A": -3.39, "neighbours_A": {"Ir": [2.67, 2.68, 2.69, 2.7, 2.71, 2.71, 2.72, 2.74, 2.74, 2.74, 2.78, 2.8]}, "next_atom_beyond_those_A": 3.8, "Voronoi_volume_A3": 14.3}, "nearest_atom_to_that_site_now_A": 2.55, "Sn_to_that_A": 2.6, "over_the_lowest_form_eV": {"r²SCAN": 0.6}}, {"form": "F", "Sn": {"height_A": -3.04, "neighbours_A": {"Ir": [2.7, 2.71, 2.72, 2.73, 2.75, 2.78, 2.85, 2.9, 2.97, 2.99, 3.03]}, "next_atom_beyond_those_A": 3.57, "Voronoi_volume_A3": 17.4, "from_the_nearest_Ir_site_A": 0.34, "Bader_charge_e": 1.06}, "emptiest_Ir_site_before_it_was_emptied": {"height_A": -1.04, "neighbours_A": {"Ti": [2.63, 2.66, 3.02], "Ir": [2.66, 2.69, 2.69, 2.71, 2.74, 2.78, 2.79, 2.81, 2.82]}, "next_atom_beyond_those_A": 3.56, "Voronoi_volume_A3": 14.6}, "nearest_atom_to_that_site_now_A": 2.46, "Sn_to_that_A": 2.46, "over_the_lowest_form_eV": {"r²SCAN": 0.96}}, {"form": "G", "Sn": {"height_A": -3.24, "neighbours_A": {"Ir": [2.73, 2.76, 2.76, 2.77, 2.77, 2.78, 2.8, 2.81, 2.83, 2.84, 2.84, 2.84]}, "next_atom_beyond_those_A": 3.81, "Voronoi_volume_A3": 15.4, "from_the_nearest_Ir_site_A": 0.11, "Bader_charge_e": 1.09}, "emptiest_Ir_site_before_it_was_emptied": {"height_A": -1.08, "neighbours_A": {"Ti": [2.52, 2.81], "Ir": [2.66, 2.71, 2.72, 2.74, 2.76, 2.76, 2.77, 2.78, 2.8]}, "next_atom_beyond_those_A": 3.22, "Voronoi_volume_A3": 14.8}, "nearest_atom_to_that_site_now_A": 2.42, "Sn_to_that_A": 3.75, "over_the_lowest_form_eV": {"r²SCAN": 1.15}}], "lowest_form_over_the_lowest_state_of_Sn_here_eV": {"r²SCAN": 0.93, "PBEsol": 1.03, "RPBE": 0.85}, "main_hops": [{"hop": 1, "between_forms": ["E", "D"], "atoms_that_move_A": [["Sn", 2.51]], "Sn_at_the_top": {"height_A": -3.34, "neighbours_A": {"Ir": [2.51, 2.51, 2.55, 2.56]}, "next_atom_beyond_those_A": 2.84, "Voronoi_volume_A3": 18.5, "Bader_charge_e": 1.11}, "top_over_its_two_ends_eV": {"r²SCAN": [0.8, 1.21]}, "top_over_the_lowest_form_eV": {"r²SCAN": 1.39}}, {"hop": 2, "between_forms": ["one that isn't listed", "one that isn't listed"], "atoms_that_move_A": [["Ir", 2.65]], "Ir_at_the_top": {"height_A": -2.2, "neighbours_A": {"Ti": [2.43], "Ir": [2.52, 2.54, 2.57, 2.57, 2.87, 2.91, 2.94, 3.05]}, "next_atom_beyond_those_A": 3.43, "Voronoi_volume_A3": 16.3, "Bader_charge_e": -0.23}, "top_over_the_lowest_form_eV": {"r²SCAN": 2.52}}, {"hop": 3, "between_forms": ["A", "D"], "atoms_that_move_A": [["Ir", 2.67]], "Ir_at_the_top": {"height_A": -2.12, "neighbours_A": {"Ti": [2.41], "Ir": [2.52, 2.53, 2.55, 2.78, 2.91, 3.0], "Sn": [2.59]}, "next_atom_beyond_those_A": 3.18, "Voronoi_volume_A3": 16.4, "Bader_charge_e": -0.38}, "top_over_its_two_ends_eV": {"r²SCAN": [2.54, 2.36]}, "top_over_the_lowest_form_eV": {"r²SCAN": 2.54}}, {"hop": 4, "between_forms": ["one that isn't listed", "one that isn't listed"], "atoms_that_move_A": [["Ir", 2.84]], "Ir_at_the_top": {"height_A": -2.28, "neighbours_A": {"Ir": [2.49, 2.49, 2.61, 2.67, 2.72, 2.84, 2.89], "Sn": [2.92]}, "next_atom_beyond_those_A": 3.35, "Voronoi_volume_A3": 17.6, "Bader_charge_e": -0.1}, "top_over_the_lowest_form_eV": {"r²SCAN": 2.56}}, {"hop": 5, "between_forms": ["F", "G"], "atoms_that_move_A": [["Ir", 2.47]], "Ir_at_the_top": {"height_A": -0.75, "neighbours_A": {"Ti": [2.38, 2.52, 2.88], "Ir": [2.59, 2.61, 2.73]}, "next_atom_beyond_those_A": 3.06, "Voronoi_volume_A3": 18.1, "Bader_charge_e": -0.87}, "top_over_its_two_ends_eV": {"r²SCAN": [1.64, 1.46]}, "top_over_the_lowest_form_eV": {"r²SCAN": 2.6}}], "lowest_route_along_[-101]": {"hops_in_a_repeat": 48, "repeat_A": {"[-101]": 5.44, "[1-21]": 9.42}, "highest_hop": 5, "migration_barrier_eV": {"r²SCAN": 2.6, "PBEsol": 2.74, "RPBE": 2.41}}, "lowest_route_along_[1-21]": {"hops_in_a_repeat": 48, "repeat_A": {"[-101]": 5.44, "[1-21]": 9.42}, "highest_hop": 5, "migration_barrier_eV": {"r²SCAN": 2.6, "PBEsol": 2.74, "RPBE": 2.41}}}, {"defect": "Sn as an interstitial, or on a site beside an interstitial Ir atom", "not_calculated": "The learned potential put this defect's forms, and any routes that it found, over 1 eV above another's."}], "result": {"in the perfect crystal": {"carried_in_r²SCAN_by": "Sn in place of Ir, with one Ir vacancy", "activation_energy_eV": {"r²SCAN": 3.88, "PBEsol": 4.21, "RPBE": 3.62}}, "along [-101]": {"carried_in_r²SCAN_by": "Sn in place of Ir, with one Ir vacancy", "activation_energy_eV": {"r²SCAN": 3.53, "PBEsol": 3.77, "RPBE": 3.26}}, "along [1-21]": {"carried_in_r²SCAN_by": "Sn in place of Ir, with one Ir vacancy", "activation_energy_eV": {"r²SCAN": 3.53, "PBEsol": 3.77, "RPBE": 3.26}}, "segregation_energy_eV_negative_if_bound": {"r²SCAN": -0.38, "PBEsol": -0.38, "RPBE": -0.37}, "easiest_top_over_the_lowest_state_in_the_perfect_crystal_eV": {"r²SCAN": 3.15, "PBEsol": 3.39, "RPBE": 2.89}, "easiest_direction_less_the_perfect_crystal_eV": {"r²SCAN": -0.35, "PBEsol": -0.44, "RPBE": -0.36}, "agreement": "The methods agree on the sign. In r²SCAN, PBEsol and RPBE the activation energy is lower along the interface. They span 0.09 eV, or 20% of the largest.", "with_the_segregation_energy_counted": {"about": "That difference plus the segregation energy is the change in the activation energy of the flux of Sn, while it's dilute and in equilibrium with the perfect crystal. A strongly bound one soon fills its sites, and then gains less.", "easiest_direction_less_the_perfect_crystal_eV": {"r²SCAN": -0.73, "PBEsol": -0.82, "RPBE": -0.73}, "agreement": "The methods agree on the sign. In r²SCAN, PBEsol and RPBE that flux has a lower activation energy along the interface. They span 0.09 eV, or 11% of the largest."}, "log10_rates": {"about": "The common logarithm of (kT/h) exp(−E/kT), per second, with that activation energy as E. The prefactor is assumed, and entropies and correlation are left out, so it may be off by a few powers of ten.", "at_100_C": {"easiest direction": {"r²SCAN": -34.8, "PBEsol": -38.0, "RPBE": -31.1, "spread": 6.9}, "perfect crystal": {"r²SCAN": -39.5, "PBEsol": -44.0, "RPBE": -36.0, "spread": 8.0}}, "at_400_C": {"easiest direction": {"r²SCAN": -13.3, "PBEsol": -15.1, "RPBE": -11.3, "spread": 3.8}, "perfect crystal": {"r²SCAN": -15.9, "PBEsol": -18.4, "RPBE": -14.0, "spread": 4.4}}}}, "structures": {"of": "Sn in place of Ir, with one Ir vacancy, at the interface, relaxed in r²SCAN", "cell_A": [[10.8748, 0.0, 0.0], [-5.4374, 9.4178, 0.0], [5.4374, -3.1393, 22.7769]], "interface_at_z_A": 11.39, "symbols": "N N N N N N N N N N N N N Ti Ti Ti Ti Ti Ti Ti Ti Ti Ti Ti Ti Ti Ir Ir Ir Ir Ir Ir Ir Ir Ir Ir Ir Ir Ir Ir Ir Ir Ti Ti Ti Ti Ti Ti Ti Ti Ti Ti Ti Ti Ti N N N N N N N N N N N N N Ti Ti Ti Ti Ti Ti Ti Ti Ti Ti Ti Ti Ti N N N N N N N N N N N N N Ti Ti Ti Ti Ti Ti Ti Ti Ti Ti Ti Ti Ti Ir Ir Ir Ir Ir Ir Ir Ir Ir Ir Ir Ir Ir Ir Ir Ir Ir Ir Ir Ir Ir Ir Ir Ir Ir Ir Ir Ir Ir Ir Ir Ir Ir Ir Ir Ir Ir Ir Ir Ir Ir Ir Ir Ir Ir Ir Ir Ir Ir Ir Ir Ir Ir Ir Ir Ir Ir Ir Ir Ir Ir Ir Ir Ir Ir Ir Ir Ir Ir Ir Ir Ir Ir Ir Ir Ir Ir Ir Sn", "lowest_form_A": [[10.06, 3.41, 18.51], [12.15, 1.18, 18.54], [2.07, 4.09, 18.52], [14.24, -1.0, 18.51], [4.22, 1.89, 18.58], [4.96, 4.81, 18.58], [-0.0, 6.28, 18.48], [6.3, -0.26, 18.52], [7.12, 2.71, 18.58], [7.94, 5.58, 18.52], [8.32, -2.42, 18.51], [9.21, 0.51, 18.54], [11.26, -1.7, 18.54], [8.82, 2.23, 19.69], [10.87, -0.0, 19.68], [11.68, 2.86, 19.7], [12.95, -2.13, 19.7], [2.96, 0.66, 19.69], [3.66, 3.53, 19.69], [9.62, 5.13, 19.69], [5.07, -1.48, 19.69], [5.98, 1.4, 19.69], [6.66, 4.48, 19.69], [1.62, 5.77, 19.69], [8.0, -0.73, 19.7], [4.53, 6.53, 19.69], [-0.0, 6.28, 21.84], [4.01, -0.76, 21.88], [2.68, 1.65, 21.89], [1.41, 3.98, 21.88], [2.77, 6.32, 21.88], [6.72, -0.77, 21.88], [5.36, 1.6, 22.01], [4.14, 3.97, 22.01], [5.53, 6.27, 21.89], [9.54, -0.8, 21.83], [8.1, 1.49, 21.89], [6.81, 3.85, 22.01], [8.18, 6.21, 21.88], [12.23, -0.75, 21.83], [10.84, 1.55, 21.83], [9.53, 3.86, 21.88], [7.48, 7.18, 12.5], [9.61, 4.91, 12.51], [4.89, -1.45, 12.5], [0.91, 2.86, 12.53], [1.74, 5.84, 12.26], [7.88, -0.69, 12.48], [2.88, 0.71, 12.5], [3.81, 3.66, 12.52], [4.61, 6.55, 12.47], [10.87, -0.02, 12.51], [5.8, 1.46, 12.5], [6.68, 4.28, 12.5], [8.78, 2.11, 12.49], [-1.7, 6.68, 13.62], [0.45, 4.58, 13.58], [1.21, 7.47, 13.57], [2.55, 2.39, 13.7], [3.32, 5.33, 13.62], [9.57, -1.2, 13.63], [4.57, 0.23, 13.67], [5.43, 3.13, 13.71], [6.24, 6.0, 13.67], [12.53, -0.53, 13.65], [7.5, 0.97, 13.68], [8.35, 3.81, 13.68], [10.47, 1.68, 13.66], [7.93, 5.53, 14.85], [10.03, 3.35, 14.87], [0.0, 6.25, 14.78], [12.14, 1.18, 14.88], [2.08, 4.11, 14.83], [2.89, 6.99, 14.81], [3.32, -0.99, 14.86], [4.18, 1.91, 14.87], [5.0, 4.82, 14.86], [11.27, -1.71, 14.87], [6.25, -0.25, 14.84], [7.1, 2.65, 14.86], [9.18, 0.48, 14.87], [9.62, 5.06, 16.07], [11.72, 2.89, 16.09], [1.66, 5.79, 16.06], [2.93, 0.7, 16.1], [3.75, 3.62, 16.11], [4.57, 6.51, 16.09], [5.01, -1.47, 16.07], [5.85, 1.44, 16.11], [6.67, 4.34, 16.11], [12.95, -2.19, 16.09], [7.93, -0.73, 16.08], [8.78, 2.17, 16.1], [10.86, -0.01, 16.09], [8.36, 3.87, 17.34], [10.47, 1.69, 17.32], [0.42, 4.58, 17.32], [12.54, -0.51, 17.32], [2.5, 2.4, 17.33], [3.33, 5.3, 17.33], [9.2, 6.74, 17.32], [4.61, 0.23, 17.34], [5.43, 3.14, 17.38], [6.25, 6.04, 17.33], [6.68, -1.93, 17.32], [7.54, 0.97, 17.33], [9.6, -1.21, 17.31], [-4.07, 8.67, 1.39], [-0.02, 1.57, 1.38], [-1.4, 3.93, 1.41], [-2.71, 6.33, 1.41], [-1.33, 8.68, 1.41], [2.71, 1.58, 1.37], [1.32, 3.91, 1.4], [0.01, 6.29, 1.44], [1.41, 8.62, 1.4], [5.47, 1.58, 1.37], [4.07, 3.91, 1.36], [2.74, 6.25, 1.4], [4.1, 8.63, 1.38], [8.17, 1.56, 1.37], [6.79, 3.95, 1.37], [5.45, 6.3, 1.38], [-2.7, 7.88, 3.61], [1.37, 0.8, 3.59], [-0.01, 3.15, 3.6], [-1.37, 5.52, 3.6], [0.02, 7.87, 3.61], [4.09, 0.82, 3.6], [2.72, 3.15, 3.6], [1.37, 5.5, 3.61], [2.74, 7.85, 3.6], [6.81, 0.8, 3.6], [5.45, 3.15, 3.6], [4.11, 5.5, 3.59], [5.46, 7.86, 3.61], [9.52, 0.8, 3.6], [8.15, 3.15, 3.6], [6.81, 5.51, 3.6], [-1.35, 7.09, 5.8], [2.73, 0.03, 5.82], [1.37, 2.38, 5.82], [0.0, 4.73, 5.8], [1.39, 7.07, 5.81], [5.47, 0.03, 5.82], [4.09, 2.37, 5.83], [2.74, 4.72, 5.79], [4.1, 7.08, 5.81], [8.19, 0.03, 5.82], [6.82, 2.38, 5.82], [5.44, 4.73, 5.82], [6.8, 7.1, 5.82], [10.9, 0.03, 5.81], [9.54, 2.39, 5.83], [8.16, 4.75, 5.82], [0.0, 6.35, 7.99], [4.14, -0.73, 8.03], [2.77, 1.56, 8.04], [2.76, 6.31, 8.0], [6.86, -0.77, 8.02], [5.47, 1.6, 8.04], [4.14, 3.93, 8.04], [5.45, 6.28, 8.05], [9.56, -0.78, 8.04], [8.17, 1.61, 8.05], [6.79, 3.96, 8.04], [8.17, 6.34, 8.01], [12.26, -0.73, 8.05], [10.86, 1.57, 8.04], [9.45, 3.98, 8.04], [0.13, 7.83, 10.2], [4.18, 0.78, 10.32], [2.71, 3.09, 10.42], [4.02, 5.46, 10.29], [2.77, 7.79, 10.26], [6.88, 0.79, 10.31], [5.44, 3.16, 10.37], [6.82, 5.58, 10.32], [5.48, 7.88, 10.34], [9.53, 0.75, 10.36], [8.14, 3.25, 10.32], [-1.32, 5.59, 10.21], [-2.64, 7.94, 10.3], [1.34, 0.83, 10.35], [-0.13, 3.12, 10.41], [1.35, 4.03, 8.3]], "top_of_the_easiest_route_A": [[10.06, 3.41, 18.51], [12.15, 1.18, 18.54], [2.07, 4.09, 18.52], [14.24, -1.0, 18.51], [4.22, 1.89, 18.58], [4.96, 4.81, 18.58], [-0.0, 6.28, 18.48], [6.3, -0.26, 18.52], [7.12, 2.71, 18.58], [7.94, 5.58, 18.52], [8.32, -2.42, 18.51], [9.21, 0.51, 18.54], [11.26, -1.7, 18.54], [8.82, 2.23, 19.69], [10.87, -0.0, 19.68], [11.68, 2.86, 19.7], [12.95, -2.13, 19.7], [2.96, 0.66, 19.69], [3.66, 3.53, 19.69], [9.62, 5.13, 19.69], [5.07, -1.48, 19.69], [5.98, 1.4, 19.69], [6.66, 4.48, 19.69], [1.62, 5.77, 19.69], [8.0, -0.73, 19.7], [4.53, 6.53, 19.69], [-0.0, 6.28, 21.84], [4.01, -0.76, 21.88], [2.68, 1.65, 21.89], [1.41, 3.98, 21.88], [2.77, 6.32, 21.88], [6.72, -0.77, 21.88], [5.36, 1.6, 22.01], [4.14, 3.97, 22.01], [5.53, 6.27, 21.89], [9.54, -0.8, 21.83], [8.1, 1.49, 21.89], [6.81, 3.85, 22.01], [8.18, 6.21, 21.88], [12.23, -0.75, 21.83], [10.84, 1.55, 21.83], [9.53, 3.86, 21.88], [7.49, 7.17, 12.5], [9.64, 4.93, 12.5], [4.89, -1.45, 12.52], [0.9, 2.86, 12.49], [1.76, 5.84, 12.53], [7.92, -0.74, 12.61], [2.89, 0.7, 12.48], [3.83, 3.61, 12.47], [4.61, 6.54, 12.51], [10.87, -0.01, 12.44], [5.92, 1.4, 12.27], [6.69, 4.27, 12.49], [8.81, 2.13, 12.52], [-1.7, 6.68, 13.63], [0.46, 4.57, 13.63], [1.19, 7.47, 13.66], [2.56, 2.38, 13.65], [3.36, 5.29, 13.67], [9.6, -1.2, 13.68], [4.59, 0.23, 13.63], [5.45, 3.08, 13.64], [6.25, 5.99, 13.68], [12.51, -0.53, 13.62], [7.52, 0.97, 13.72], [8.35, 3.83, 13.68], [10.49, 1.67, 13.64], [7.92, 5.53, 14.85], [10.05, 3.36, 14.86], [-0.02, 6.25, 14.83], [12.14, 1.18, 14.85], [2.11, 4.08, 14.84], [2.92, 6.98, 14.89], [3.31, -1.0, 14.86], [4.21, 1.9, 14.82], [5.0, 4.81, 14.86], [11.27, -1.71, 14.87], [6.24, -0.24, 14.85], [7.1, 2.64, 14.85], [9.21, 0.49, 14.89], [9.61, 5.05, 16.08], [11.72, 2.88, 16.09], [1.66, 5.78, 16.08], [2.94, 0.7, 16.09], [3.77, 3.59, 16.1], [4.59, 6.5, 16.1], [5.01, -1.46, 16.08], [5.86, 1.44, 16.1], [6.68, 4.33, 16.11], [12.95, -2.2, 16.09], [7.94, -0.72, 16.1], [8.79, 2.17, 16.1], [10.88, -0.01, 16.1], [8.36, 3.87, 17.34], [10.47, 1.69, 17.32], [0.43, 4.58, 17.33], [12.54, -0.5, 17.31], [2.51, 2.39, 17.32], [3.33, 5.3, 17.34], [9.2, 6.75, 17.33], [4.61, 0.23, 17.34], [5.43, 3.13, 17.37], [6.25, 6.04, 17.33], [6.68, -1.93, 17.33], [7.54, 0.97, 17.33], [9.6, -1.2, 17.32], [-4.08, 8.67, 1.38], [-0.02, 1.58, 1.38], [-1.4, 3.94, 1.4], [-2.72, 6.34, 1.4], [-1.34, 8.68, 1.4], [2.7, 1.58, 1.37], [1.32, 3.91, 1.4], [-0.0, 6.29, 1.44], [1.4, 8.63, 1.39], [5.47, 1.58, 1.37], [4.07, 3.92, 1.37], [2.74, 6.26, 1.4], [4.1, 8.64, 1.38], [8.16, 1.57, 1.36], [6.78, 3.96, 1.36], [5.44, 6.31, 1.36], [-2.72, 7.89, 3.6], [1.36, 0.82, 3.58], [-0.02, 3.16, 3.6], [-1.37, 5.53, 3.61], [0.01, 7.88, 3.61], [4.08, 0.82, 3.59], [2.72, 3.16, 3.61], [1.36, 5.52, 3.61], [2.74, 7.86, 3.6], [6.8, 0.81, 3.59], [5.44, 3.16, 3.59], [4.09, 5.5, 3.58], [5.44, 7.87, 3.59], [9.51, 0.8, 3.59], [8.14, 3.16, 3.59], [6.8, 5.52, 3.59], [-1.36, 7.11, 5.81], [2.72, 0.04, 5.81], [1.36, 2.37, 5.8], [-0.0, 4.74, 5.8], [1.39, 7.1, 5.81], [5.46, 0.04, 5.81], [4.09, 2.38, 5.82], [2.72, 4.73, 5.8], [4.08, 7.09, 5.8], [8.16, 0.05, 5.8], [6.8, 2.4, 5.81], [5.43, 4.74, 5.81], [6.78, 7.12, 5.82], [10.88, 0.04, 5.79], [9.51, 2.38, 5.82], [8.14, 4.76, 5.81], [0.01, 6.34, 7.98], [4.14, -0.7, 8.04], [2.72, 1.62, 8.03], [1.35, 3.94, 8.0], [2.7, 6.24, 8.02], [6.81, -0.73, 8.01], [5.47, 1.62, 8.04], [4.08, 3.94, 8.02], [5.44, 6.28, 8.03], [8.13, 1.7, 8.06], [6.78, 3.97, 8.03], [8.14, 6.36, 8.01], [12.29, -0.72, 8.06], [10.88, 1.66, 8.03], [9.49, 3.99, 8.02], [1.26, 5.44, 10.19], [0.1, 7.91, 10.21], [4.13, 0.84, 10.27], [2.65, 3.13, 10.28], [4.08, 5.44, 10.29], [2.73, 7.61, 10.46], [8.22, 0.8, 10.64], [5.46, 3.17, 10.31], [6.78, 5.61, 10.33], [5.52, 7.87, 10.44], [8.13, 3.37, 10.26], [-1.35, 5.65, 10.2], [-2.65, 7.98, 10.32], [1.33, 0.82, 10.35], [-0.12, 3.15, 10.3], [9.52, -0.68, 8.3]]}, "notes_on_the_results": {"doubts": ["For Sn in place of Ir, with one Ir vacancy, at the interface: the host can rebuild around it into a structure that is 0.66 eV lower in r²SCAN, at the relaxations' settings. That was set aside, so its forms here are only metastable, and a route through rebuilt ones might have a lower top."]}, "run_times": ["search for forms and paths on the learned potential PET-MAD, 20 runs (107 to 187 atoms): 2 to 4,527 s each on 8 vCPUs (AMD EPYC, Intel Xeon).", "search for forms and paths on the learned potential PET-MAD, 2 runs (186 to 188 atoms): 6,240 to 14,125 s each on 16 vCPUs (AMD EPYC, Intel Xeon).", "force constants on the learned potential PET-MAD, from which DFT's optimiser starts, 25 runs (186 to 187 atoms): 52 to 367 s each on 8 vCPUs (AMD EPYC, Intel Xeon).", "r²SCAN relaxations of forms, paths and saddles in the DFT code, 26 runs (186 to 187 atoms): 20 to 219 s each on one H100.", "r²SCAN single point, with a search for lower electronic states, in the DFT code, 20 runs (107 to 187 atoms): 47 to 115 s each on one H100.", "PBEsol stresses of the perfect crystal, for its lattice, in the DFT code (1 atoms): 5 s on 16 vCPUs (AMD EPYC).", "PBEsol single point, with a search for lower electronic states, in the DFT code, 9 runs (107 to 187 atoms): 21 to 46 s each on one H100.", "RPBE stresses of the perfect crystal, for its lattice, in the DFT code (1 atoms): 5 s on 16 vCPUs (AMD EPYC).", "RPBE single point, with a search for lower electronic states, in the DFT code, 9 runs (107 to 187 atoms): 22 to 75 s each on one H100.", "r²SCAN single point, with a search for lower electronic states, in the DFT code, 2 runs (108 to 187 atoms): 49 to 126 s each on one H200.", "PBEsol single point, with a search for lower electronic states, in the DFT code, 2 runs (108 to 187 atoms): 20 to 70 s each on one H200.", "RPBE single point, with a search for lower electronic states, in the DFT code, 2 runs (108 to 187 atoms): 27 to 78 s each on one H200.", "r²SCAN relaxations of forms, paths and saddles in the DFT code, 5 runs (107 to 108 atoms): 376 to 874 s each on 8 vCPUs (AMD EPYC 9755)."]}